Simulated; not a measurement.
{"reaction": "RhH(CO)4 + SiF2 → Rh(SiHF2)(CO)4", "what": "Insertion in the gas: SiF2 inserts into the Rh–H bond.", "about": "One reaction of two uncharged molecules in the gas. The first is a precursor for atomic layer or chemical vapour deposition, a fragment of one or the product of its earlier exchanges, and the other a co-reactant, etchant, by-product or radical that it may meet. Such reactions run where doses overlap, and are only analogues of those on a surface. The reaction was listed by rule, so the same pair may react faster in another way, and its molecules may never have been made. Each is taken as a monomer, though some, such as BH3 and many of Al's, dimerise. Formulas show which atoms are joined, and no multiple bonds.", "method": {"program": "PySCF 2.15.1, in Gaussian basis sets with density fitting. Elements beyond Kr have scalar-relativistic core potentials, and lighter ones no relativity.", "search": "The learned potential OrbMol-v2 searched each molecule's shapes, conformers and spins. It sought the path from random guesses with the bonds half made, and by drawing the free molecules together, and followed each saddle down on both sides. Isomers of one complex are taken to interconvert freely.", "structures": "The lowest few forms of each molecule and the lowest path's saddles were relaxed in ωB97X-D3(BJ), in def2-TZVP with def2-SVP on C and H. So were that path's intermediates, and the reactants' complex and the deepest one where the potential binds them by over 34 kJ/mol, in one whole spin. That functional also gave the harmonic vibrations (by finite differences), the dipoles, the Mayer bond orders and the Hirshfeld charges, whose free atoms are spherical, spin-restricted Hartree–Fock ones.", "energies": "Single points on those structures in def2-TZVPD, with no counterpoise correction. ωB97M-V is the main method, and each molecule has the spin that is lowest in it. Open shells are unrestricted, and so is a singlet saddle, pair's complex or molecule with a partly filled d shell, where ωB97X-D3(BJ) finds that lower. Those states were tested for stability only in that functional, from which the others start. The d⁰ molecules of Cr, Ru and Os were tested too, unless a doubt says otherwise, but are taken as open shells only where all four functionals prefer that by 8 kJ/mol or more, since exact exchange favours it. Other singlet molecules are restricted and untested. r²SCAN has no exact exchange, and usually puts barriers too low. Spin–orbit coupling is left out, but for the levels of free O, OH and halogen atoms, which are from separate first-order PBE0 runs in our DFT code.", "CCSD(T)": "On restricted Hartree–Fock orbitals with a frozen core, in def2-TZVPP, plus MP2's change on going to def2-QZVPP. It isn't extrapolated to a complete basis. Transition metals' outer s and p shells, and the d shells of Ga to Br and In to I, are correlated in these valence bases with no counterpoise correction, which overbinds their saddles and complexes (by up to 26 kJ/mol, or 39%, in a few tests in MP2).", "thermal_terms": "Ideal gases at 1 bar, of rigid rotors with unscaled harmonic vibrations, each in one conformer. The entropy of modes under about 100 cm⁻¹ is damped by Grimme's formula. All the methods share these terms.", "rates": "Transition-state theory from the free reactants over each saddle, with Eckart's tunnelling. That is in series with their meeting, as hard spheres 5 Å across, and with the products' parting, by detailed balance with such a meeting (or for a single product, with its falling apart at kT/h). They're forward rates, in the limit of high pressure, with any complex in a steady state. An error of 10 kJ/mol changes one eightfold at 300 °C. The shared entropies' error can be tenfold too, and isn't in the spread."}, "known_errors": ["Against measurements on small molecules, ωB97M-V missed three of our five marks. Its reaction enthalpies are off by 7 kJ/mol on average (8%) in 27 cases with no transition metal, which passed, and by 20 (24%) in 14 with one, which missed. Its 16 rates of abstraction are off threefold on average, which passed. Its 12 other rates are off twentyfold, and their changes between like cases by 106%, which missed. The worst are its only two of transition metals: Ti(NMe2)4 with NH3 is ten million times too slow, for no known reason, and Fe(CO)4 with H2, which changes spin, 20,000 times too fast. Its 20 activation energies are off by 7 kJ/mol (42%), which missed. In that order CCSD(T), which lacks that Ti case, is off by 6%, 16%, elevenfold, eightfold and 21%. Four more cases have no calculated rate. Nearly all the rates are of silanes and germanes, and none is of Mo, W, Ru, Rh or Ir, nor of an exchange between centres, a silylation, an addition to an oxo or a transfer of O.", "In 47 random cases with a rate, most of them small, a separate search from other random starts gave one over ten times higher in 1 (2%), by 300,000 times, and over ten times lower in 2.", "DFT refines only the potential's lowest saddle for a stage, unless that fails. "], "molecules": {"RhH(CO)4": {"spin": "singlet", "reacting_bonds": ["Rh–H 1.58 Å, order 0.78"], "charges_e": ["Rh +0.16"], "dipole_D": 0.74, "symmetry_number": 3}, "SiF2": {"spin": "singlet", "dipole_D": 1.09, "symmetry_number": 2}, "Rh(SiHF2)(CO)4": {"spin": "singlet", "reacting_bonds": ["Rh–Si 2.34 Å, order 0.84", "Si–H 1.48 Å, order 0.93"], "charges_e": ["Rh +0.14", "Si +0.32"], "dipole_D": 2.87, "symmetry_number": 1}}, "the_parted_bond_in_the_product": "Rh–H 3.27 Å, order 0.03", "reaction_enthalpy_at_298_K_kJ_mol": {"ωB97M-V": -173.4, "PW6B95-D3(BJ)": -182.2, "PBE0-D3(BJ)": -194.6, "r²SCAN-D4": -202.2, "CCSD(T)": -187.1, "range": "28.8 kJ/mol, 15% of their mean size", "signs": "agree"}, "of_which_zero_point_kJ_mol": 8.7, "reaction_entropy_at_298_K_J_mol_K": -167.3, "ωB97M-V_reaction_free_energy_at_1_bar_kJ_mol": {"100 °C": -110.1, "200 °C": -92.4, "300 °C": -74.7, "400 °C": -57.1}, "paths": [{"whole_spin": "singlet", "tries": 192, "path": "The lowest that one search found. A lower one may exist.", "another_search": "Those tries were in two searches, and the other's path is 0.5 powers of ten slower at 300 °C in ωB97M-V.", "stages": [{"saddle_between": "the reactants' complex and the product, by descents in DFT", "imaginary_mode_cm-1": "340i", "enthalpy_over_the_free_reactants_at_298_K_kJ_mol": {"ωB97M-V": 101.8, "PW6B95-D3(BJ)": 75.8, "PBE0-D3(BJ)": 62.4, "r²SCAN-D4": 51.7, "CCSD(T)": 94.5, "range": "50.1 kJ/mol, 65% of their mean size", "signs": "agree"}, "of_which_zero_point_kJ_mol": 4.0, "entropy_at_298_K_J_mol_K": -166.5, "parting": ["Rh–H 1.63 Å, order 0.58"], "forming": ["Rh–Si 2.77 Å, order 0.34", "Si–H 1.83 Å, order 0.29"], "other_bonds_between_the_two": ["C–Si 2.15 Å, order 0.65", "O–Si 3.01 Å, order 0.12"], "charge_on_the_first_reactants_atoms_e": 0.06, "structure_Å": "Rh 0.00 0.00 0.00; C -1.18 -1.55 0.36; O -1.89 -2.40 0.60; C 0.25 0.67 -1.84; O 0.38 1.11 -2.88; C 1.65 -1.02 0.04; O 2.62 -1.60 0.09; C 0.62 1.14 1.56; O 1.45 1.40 2.34; H -1.39 0.85 -0.06; F -1.72 3.11 0.18; Si -1.32 2.05 1.32; F -2.70 1.37 1.78"}]}], "rates": {"°C": [100, 200, 300, 400], "log10_rate_constant_cm3_per_molecule_and_s": {"ωB97M-V": [-29.4, -26.3, -24.2, -22.8], "PW6B95-D3(BJ)": [-25.8, -23.4, -21.9, -20.8], "PBE0-D3(BJ)": [-23.9, -22.0, -20.7, -19.7], "r²SCAN-D4": [-22.4, -20.8, -19.7, -18.9], "CCSD(T)": [-28.4, -25.5, -23.6, -22.2], "range": [7.0, 5.5, 4.5, 3.9]}, "ωB97M-V_log10_chance_per_collision": [-19.9, -16.8, -14.8, -13.4], "ωB97M-V_limited_at_300_°C_by": "a saddle", "ωB97M-V_tunnelling_factor_at_the_highest_saddle": [1.1, 1.0, 1.0, 1.0]}, "doubts": ["A single product has to lose its energy in collisions, so at a reactor's low pressure the rate can be far lower, or the product may fall apart in another way."], "run_times": ["search over shapes, conformers and spins, with the learned potential OrbMol-v2, 3 runs (3 to 13 atoms): 10 to 89 s each on 4 vCPUs (AMD EPYC, Intel Xeon).", "ωB97X-D3(BJ) relaxations and vibrations, and single points in four functionals, in PySCF (10 atoms): 770 s on 8 vCPUs (AMD EPYC).", "ωB97X-D3(BJ) relaxations and vibrations, and single points in four functionals, in PySCF (3 atoms): 40 s on 4 vCPUs (AMD EPYC).", "ωB97X-D3(BJ) relaxations and vibrations, and single points in four functionals, in PySCF (13 atoms): 1,408 s on 16 vCPUs (AMD EPYC).", "search for a reaction's path, with the learned potential OrbMol-v2, 2 runs (13 atoms): 230 to 618 s each on 16 vCPUs (AMD EPYC, Intel Xeon).", "ωB97X-D3(BJ) saddle search and vibrations, and single points in four functionals, in PySCF, 2 runs (13 atoms): 2,314 to 5,905 s each on 16 vCPUs (AMD EPYC).", "CCSD(T) in a triple-zeta basis, and MP2 in that and a quadruple-zeta one, in PySCF, 3 runs (13 atoms): 5,110 to 11,745 s each on 32 vCPUs (AMD EPYC, Intel Xeon).", "CCSD(T) in a triple-zeta basis, and MP2 in that and a quadruple-zeta one, in PySCF (10 atoms): 1,965 s on 16 vCPUs (AMD EPYC).", "CCSD(T) in a triple-zeta basis, and MP2 in that and a quadruple-zeta one, in PySCF (3 atoms): 43 s on 4 vCPUs (AMD EPYC)."]}